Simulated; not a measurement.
{"formula": "LaCoAsN", "space_group": "P4/nmm", "property": "plasma frequency and Fermi velocity", "method": {"name": "r²SCAN", "program": "The DFT code and BoltzTraP2 26.3.1", "known_error": "In our tests on 28 metals, its plasma frequencies missed the measured ones by 13% in the median and were mostly too high, most of all in the magnets Fe and FeSn, at 1.7 and 2.6 times the measured."}, "notes": ["BoltzTraP2 interpolated the bands from 165 irreducible k-points. The sums over the Fermi surface are at 300 K, without spin–orbit coupling. The plasma frequency is Drude's, unscreened. All electrons are taken to have one mean free path λ, which isn't calculated. Correlations that make electrons heavier are left out.", "These are the figures of the magnetic order that is given, and can change much with that order.", "The remaining notes are on the crystal's structure and ground state.", "r²SCAN can give a metal moments that are too large, or that the real one lacks, and can choose the wrong order."], "caution": "The crystal's structure or ground state is in some doubt; see the notes after the results.", "structure": {"origin_choice": 2, "cell": {"a": 3.882, "c": 8.372}, "sites": [["La", "2c", 0.25, 0.25, 0.3384], ["Co", "2a", 0.75, 0.25, 0], ["As", "2c", 0.25, 0.25, 0.8564], ["N", "2c", 0.25, 0.25, 0.6277]], "relaxed_in": "r²SCAN", "starting_structure": "a guess, made by putting other elements into another crystal's structure, and relaxing or resizing it with learned potentials"}, "values": {"plasma_frequency_eV": 3.21, "rms_fermi_velocity_1e5_m_per_s": 4.04, "resistivity_times_mean_free_path_1e-16_ohm_m2": 19.8, "lowest_plasma_frequency_eV": 2.52, "highest_plasma_frequency_eV": 3.5, "resistivity_times_mean_free_path_along_best_axis_1e-16_ohm_m2": 16.6, "resistivity_times_mean_free_path_along_worst_axis_1e-16_ohm_m2": 32.0, "spin_polarisation_of_current_percent": 26}, "ground_state": {"method": "r²SCAN", "program": "dft", "energy_above_hull_meV_per_atom": 0, "magnetic_order": "ferromagnetic", "kind_of_order_is_decided_in_this_method": false}, "notes_on_the_results": {"notes": ["The plasma frequency is 3.50 eV in the ab plane and 2.52 along c, with a root mean square of 3.21.", "The resistivity times λ is 16.6 × 10⁻¹⁶ Ω m² in the ab plane and 32.0 along c, with a harmonic mean of 19.8.", "The mean plasma frequency is 2.55 eV for the majority spin and 1.96 eV for the minority spin, which add in squares. In these sums the two spins have 0.23 and 0.15 states per eV and atom, with root-mean-square velocities of 4.15 and 3.87 × 10⁵ m/s. With one relaxation time, the current's spin polarisation is 26%, in favour of the majority spin.", "The remaining notes are on the crystal's structure and ground state.", "The magnetic order is undecided, since the lowest states are too close to rank with confidence."]}, "run_times": {"this_property": ["r²SCAN single point with band energies, 3 runs (8 atoms, 800 k-points, spin-polarised): from 18 s (bands at 72 k-points) to 27 s (bands at 320 k-points) on 16 vCPUs (AMD EPYC), summing to 64 s.", "BoltzTraP2, band interpolation and Boltzmann transport, 2 runs (8 atoms, 8 bands): 4 s (72 irreducible k-points) and 4 s (165 irreducible k-points) on 4 vCPUs (Intel Xeon).", "Together these used 18 vCPU-minutes."]}}